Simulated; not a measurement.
{"series": "Adsorption of OH on monoclinic HfO₂(001)", "what_changes": "how the surface is ended", "about": "These values are gathered from the members' own records, and the series may have further members that aren't given here. A pair of members is compared in the methods that have both. The methods disagree on it if two put it in opposite orders, each by more than any stated margin, and it's otherwise too close to tell if one is within that margin. Signs are counted likewise. A percentage is null where the mean size is within the margin. Agreement between methods doesn't show that they're right.", "quantities": [{"quantity": "adsorption energy, in eV", "methods_and_checks": ["Plane-wave PAW DFT, with one adsorbate in a periodic slab's cell. A learned potential proposed the poses, r²SCAN+rVV10 relaxed the best, and the other functionals took its lowest structure, which they relaxed again on metals and left as it was elsewhere, so another form may be lower in them. Each value is for the lowest structure found in which the adsorbate stays whole, counted from the clean slab and the free adsorbate, and is negative for binding. A member that reacted in every start, or in effect in its lowest structure, is missing. Reactions weren't searched for and no barrier was calculated, so a member with no remark on a lower product may be only metastable too. Members can also differ in their cell, as each one's coverage shows, and unlike surfaces in their slab's thickness and in how fully they're ended."], "members": [{"member": "bare monoclinic HfO₂(001)", "note": "0.9 per nm²; O bonded to the surface's Hf at 2.12 Å, with 1 Hf–O bond of the slab opened; counted from a metastable form of the clean slab; its class is unchecked against measurements", "r²SCAN+rVV10": -2.79, "rev-vdW-DF2": -2.67, "RPBE-D3": -2.28, "HSE06-D3": -2.58, "ωB97M-V": -2.56}, {"member": "fluorinated monoclinic HfO₂(001), with 7.6 bridging F per nm²", "note": "0.9 per nm²; O bonded to the surface's Hf at 2.11 Å; counted from a metastable form of the clean slab; its class is unchecked against measurements", "r²SCAN+rVV10": -1.39, "rev-vdW-DF2": -1.49, "RPBE-D3": -1.2, "HSE06-D3": -1.11, "ωB97M-V": -1.08}, {"member": "aminated monoclinic HfO₂(001), with 3.8 bridging NH₂ and 3.8 bridging OH per nm²", "note": "0.9 per nm²; O bonded to the surface's Hf at 2.11 Å; counted from a metastable form of the clean slab; its class is unchecked against measurements", "r²SCAN+rVV10": -1.6, "rev-vdW-DF2": -1.71, "RPBE-D3": -1.48, "HSE06-D3": -1.27, "ωB97M-V": -1.23}, {"member": "hydroxylated monoclinic HfO₂(001), with 7.6 bridging OH per nm²", "note": "0.9 per nm²; O bonded to the surface's Hf at 2.14 Å, hydrogen-bonded; its class is unchecked against measurements", "r²SCAN+rVV10": -1.53, "rev-vdW-DF2": -1.63, "RPBE-D3": -1.34, "HSE06-D3": -1.25, "ωB97M-V": -1.21}], "agreement": {"margin": 0.05, "all methods": {"on_each_member's_sign": {"agree": 4, "disagree": 0}, "on_each_pair's_order": {"agree": 5, "disagree": 0, "too_close_to_tell": 1}}, "rev-vdW-DF2 against r²SCAN+rVV10": {"on_each_member's_sign": {"agree": 4, "disagree": 0}, "on_each_pair's_order": {"agree": 6, "disagree": 0}, "mean_difference": -0.0475, "mean_absolute_difference_as_percent_of_the_mean_size": 5.9, "mean_absolute_difference_in_changes_between_members_as_percent_of_their_mean_size": 16.2}, "RPBE-D3 against r²SCAN+rVV10": {"on_each_member's_sign": {"agree": 4, "disagree": 0}, "on_each_pair's_order": {"agree": 6, "disagree": 0}, "mean_difference": 0.253, "mean_absolute_difference_as_percent_of_the_mean_size": 13.8, "mean_absolute_difference_in_changes_between_members_as_percent_of_their_mean_size": 27.4}, "HSE06-D3 against r²SCAN+rVV10": {"on_each_member's_sign": {"agree": 4, "disagree": 0}, "on_each_pair's_order": {"agree": 5, "disagree": 0, "too_close_to_tell": 1}, "mean_difference": 0.275, "mean_absolute_difference_as_percent_of_the_mean_size": 15.0, "mean_absolute_difference_in_changes_between_members_as_percent_of_their_mean_size": 8.4}, "ωB97M-V against r²SCAN+rVV10": {"on_each_member's_sign": {"agree": 4, "disagree": 0}, "on_each_pair's_order": {"agree": 5, "disagree": 0, "too_close_to_tell": 1}, "mean_difference": 0.307, "mean_absolute_difference_as_percent_of_the_mean_size": 16.8, "mean_absolute_difference_in_changes_between_members_as_percent_of_their_mean_size": 10.1}}}]}